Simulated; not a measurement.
{"material": "Fm-3m MgS(100) on Cmce LaOS(110)", "family": "junctions of semiconductors and insulators", "design": {"substrate": "LaOS", "film": "MgS", "fit": 1}, "method": "One abrupt interface between two stoichiometric slabs in vacuum, at 0 K, with the film strained to the substrate. Each crystal was relaxed beforehand in r²SCAN+rVV10 in VASP. The learned potential PET-MAD ranked its faces and endings, and with D3 chose the arrangement, and but for a ferromagnet set the film's thinning and inner displacements and each slab's far face, which DFT holds as they are. r²SCAN+rVV10 in our DFT code (PAW, 480 eV, dipole correction) relaxed up to 6 Å on each side of the interface, and the same atoms of each slab alone, for up to three pairs of endings. The values are those of the pair with the highest work of separation less what its two cuts cost in the potential. Band edges are those of the unstrained bulk crystals in HSE06, plus any spin–orbit shift from r²SCAN in VASP, lined up by the atoms' potentials in each slab's middle, and followed to the interface along any field there.", "check_against_measurements": {"summary": "The valence offsets were compared with published measurements on 103 pairs, whatever face was measured, and the conduction offsets on 40, many of them derived from measured gaps. They were 0.91 and 0.93 eV off (root mean square). Half of the valence offsets were within 0.38 eV, but 19 missed by over 1 eV, and the worst by 3.9 eV. Sorted afterwards, those with a face that is said to be made neutral by a partly filled plane, or with a warning of a field, did no better than predicting no change, and those with a gap of over 6 eV were about 1.2 eV off. The work and the dipole are unchecked. About a fifth of the library was added after this comparison: most of its magnets, ordered alloys and semimetals, every crystal of over 24 atoms, and those with Pr, Nd or a noble gas.", "properties": {"valence offset": {"bar": "missed, with a mean error in a change of 0.92 eV, against a bar of 0.35 and 1.76 for predicting no change", "least_change_taken_as_resolved": "0.95 eV"}, "conduction offset": {"bar": "missed, with a mean error in a change of 0.70 eV, against a bar of 0.35 and 1.42 for predicting no change", "least_change_taken_as_resolved": "0.95 eV"}}}, "known_limit": "Our DFT code often warns that a k-mesh, which is shifted off Γ, lacks the crystal's symmetry. For 107 bulk crystals with that warning, the HSE06 gaps were within 0.1 eV of VASP's. Its effect on the slabs is untested.", "warnings": ["Nothing tests whether the two crystals would react, or whether this interface could be grown. Other faces, endings or oxygen contents can give very different values."], "substrate": {"formula": "LaOS", "space_group": "Cmce", "lattice_lengths_A": [13.189, 5.927, 5.923], "face": "(110)", "cells_in_the_ending": 1, "outer_planes_before_relaxing": "LaS, O₂ at 0.9 Å, LaS at 1.6 Å, LaS at 2.8 Å", "hse06_gap_eV": 2.51, "spin_orbit_coupling_included": true, "bare_ionisation_energy_eV": 3.76, "bare_electron_affinity_eV": 1.25}, "film": {"formula": "MgS", "space_group": "Fm-3m", "lattice_lengths_A": [5.18, 5.18, 5.18], "face": "(100)", "cells_in_the_ending": 1, "outer_planes_before_relaxing": "MgS, MgS at 2.6 Å", "hse06_gap_eV": 3.83, "spin_orbit_coupling_included": false, "bare_ionisation_energy_eV": 6.01, "bare_electron_affinity_eV": 2.17}, "fit": "10 cells of MgS(100) on 3 of LaOS(110), with [011] along [1-10], in 128.5 Å² and 266 atoms; the film is strained by −1.3% and −3.0% in the plane and +1.5% along its normal", "values": {"valence_offset_eV": -1.53, "conduction_offset_eV": -0.21, "work_of_separation_J_per_m2": 0.56, "shortest_distance_across_A": 2.52, "interface_dipole_eV": 0.72, "alignment": "staggered (type II), with the lower conduction edge in MgS and the higher valence edge in LaOS"}, "standard_errors": {}, "definitions": {"valence_offset_eV": "The film's valence edge less the substrate's.", "conduction_offset_eV": "The film's conduction edge less the substrate's.", "work_of_separation_J_per_m2": "The energy to part the interface into two relaxed slabs, with the film still strained.", "shortest_distance_across_A": "The shortest distance between an atom of the substrate and one of the film.", "interface_dipole_eV": "How far joining raises the film's levels against the substrate's, from where a common vacuum level puts them."}, "search": ["the learned potential PET-MAD, with D3's dispersion, relaxed 32 placings, and has a work of separation of 0.64 J/m² for this one", "LaOS ends, before relaxing and in one cell of its face, in LaS, O₂ at 0.9 Å, LaS at 1.6 Å, LaS at 2.8 Å", "MgS ends, before relaxing and in one cell of its face, in MgS, MgS at 2.6 Å"], "other_endings": [], "bonding": "shortest distance across 2.52 Å (Mg–S, the film's atom first); contacts within 1.17 times their covalent radii and 0.7 Å of both atoms' shortest: Mg–S 2.3 per nm² at 2.52–2.62 Å, S–La 3.1 per nm² at 2.97–3.31 Å, Mg–La 1.6 per nm² at 3.62–3.72 Å", "structure": {"cell_A": [[0.0, 7.23, 0.0], [-17.768, 0.0, 0.0], [0.0, 0.0, 50.4]], "symbols": "La S O O S La La S O O S La La S O O S La La S O O S La La S O O S La La S O O S La La S O O S La La S O O S La La S O O S La La S O O S La La S O O S La La S O O S La La S O O S La La S O O S La La S O O S La La S O O S La La S O O S La La S O O S La La S O O S La La S O O S La La S O O S La Mg S Mg S Mg S Mg S Mg S Mg S Mg S Mg S Mg S Mg S Mg S Mg S Mg S Mg S Mg S Mg S Mg S Mg S Mg S Mg S Mg S Mg S Mg S Mg S Mg S Mg S Mg S Mg S Mg S Mg S Mg S Mg S Mg S Mg S Mg S Mg S Mg S Mg S Mg S Mg S Mg S Mg S Mg S Mg S Mg S Mg S Mg S Mg S Mg S Mg S Mg S Mg S Mg S Mg S Mg S Mg S Mg S Mg S Mg S Mg S Mg S Mg S Mg S Mg S Mg S Mg S Mg S Mg S Mg S Mg S", "substrate_atoms": 126, "positions_from_the_learned_potential_A": [[-11.84, 5.3, 7.37], [-8.02, 0.26, 7.03], [-7.3, 3.82, 8.03], [-10.49, 3.75, 8.09], [-9.52, 7.08, 8.46], [-11.88, 2.02, 8.8], [-8.89, 4.14, 9.71], [-6.63, 6.43, 9.96], [-7.41, 2.46, 10.58], [-10.38, 2.42, 10.65], [-11.07, 5.77, 11.3], [-8.89, 0.78, 11.48], [-11.85, 2.92, 12.44], [-8.14, 5.16, 12.63], [-7.4, 1.26, 13.28], [-10.36, 1.23, 13.34], [-9.62, 4.56, 13.98], [-11.85, 6.79, 14.18], [-8.88, 1.71, 15.14], [-6.66, 3.95, 15.34], [-7.4, 0.04, 15.98], [-10.36, 0.02, 16.04], [-11.1, 3.34, 16.69], [-8.88, 5.58, 16.88], [-11.85, 0.49, 17.85], [-8.14, 2.73, 18.04], [-7.4, 6.06, 18.69], [-10.36, 6.03, 18.74], [-9.62, 2.13, 19.39], [-11.85, 4.37, 19.59], [-8.88, 6.51, 20.53], [-6.66, 1.53, 20.68], [-7.42, 4.85, 21.32], [-10.39, 4.84, 21.43], [-11.09, 0.84, 22.05], [-8.91, 3.16, 22.28], [-11.81, 5.24, 23.27], [-8.12, 0.31, 23.28], [-7.37, 3.57, 23.91], [-10.44, 3.51, 24.0], [-9.36, 6.89, 24.86], [-11.77, 1.96, 24.71], [-5.91, 5.3, 7.37], [-2.09, 0.26, 7.03], [-1.38, 3.82, 8.03], [-4.57, 3.75, 8.09], [-3.6, 7.08, 8.46], [-5.96, 2.02, 8.8], [-2.97, 4.14, 9.71], [-0.71, 6.43, 9.96], [-1.49, 2.46, 10.58], [-4.45, 2.42, 10.65], [-5.14, 5.77, 11.3], [-2.97, 0.78, 11.48], [-5.92, 2.92, 12.44], [-2.22, 5.16, 12.63], [-1.48, 1.26, 13.28], [-4.44, 1.23, 13.34], [-3.7, 4.56, 13.98], [-5.92, 6.79, 14.18], [-2.96, 1.71, 15.14], [-0.74, 3.95, 15.34], [-1.48, 0.04, 15.98], [-4.44, 0.02, 16.04], [-5.18, 3.34, 16.69], [-2.96, 5.58, 16.88], [-5.92, 0.49, 17.85], [-2.22, 2.73, 18.04], [-1.48, 6.06, 18.69], [-4.44, 6.03, 18.74], [-3.7, 2.13, 19.39], [-5.92, 4.37, 19.59], [-2.96, 6.5, 20.56], [-0.79, 1.51, 20.75], [-1.47, 4.87, 21.38], [-4.45, 4.82, 21.43], [-5.14, 0.85, 21.95], [-3.0, 3.17, 22.35], [-5.98, 5.26, 23.23], [-2.44, 0.17, 23.72], [-1.38, 3.55, 23.96], [-4.59, 3.5, 23.99], [-4.11, 6.86, 24.89], [-6.01, 1.95, 24.56], [-17.76, 5.3, 7.37], [-13.94, 0.26, 7.03], [-13.22, 3.82, 8.03], [-16.41, 3.75, 8.09], [-15.44, 7.08, 8.46], [-0.04, 2.02, 8.8], [-14.81, 4.14, 9.71], [-12.56, 6.43, 9.96], [-13.33, 2.46, 10.58], [-16.3, 2.42, 10.65], [-16.99, 5.77, 11.3], [-14.82, 0.78, 11.48], [0.0, 2.92, 12.44], [-14.07, 5.16, 12.63], [-13.33, 1.26, 13.28], [-16.29, 1.23, 13.34], [-15.55, 4.56, 13.98], [0.0, 6.79, 14.18], [-14.81, 1.71, 15.14], [-12.59, 3.95, 15.34], [-13.33, 0.04, 15.98], [-16.29, 0.02, 16.04], [-17.03, 3.34, 16.69], [-14.81, 5.58, 16.88], [0.0, 0.49, 17.85], [-14.07, 2.73, 18.04], [-13.33, 6.06, 18.69], [-16.29, 6.03, 18.74], [-15.55, 2.13, 19.39], [0.0, 4.37, 19.59], [-14.8, 6.48, 20.57], [-12.61, 1.5, 20.74], [-13.31, 4.85, 21.39], [-16.28, 4.81, 21.45], [-17.05, 0.81, 22.05], [-14.79, 3.14, 22.37], [-17.75, 5.22, 23.27], [-14.08, 0.24, 23.54], [-13.16, 3.51, 23.96], [-16.39, 3.45, 24.02], [-15.65, 6.9, 24.84], [-0.06, 1.93, 24.65], [-11.77, 3.65, 43.17], [-13.55, 1.84, 43.37], [-13.55, 1.84, 40.73], [-11.77, 0.04, 40.64], [-15.32, 0.04, 38.04], [-13.55, 1.85, 38.04], [-13.55, 1.85, 35.42], [-15.32, 3.65, 35.42], [-15.32, 0.04, 32.79], [-13.55, 1.85, 32.79], [-13.57, 1.84, 30.17], [-15.32, 0.04, 30.08], [-15.29, 7.23, 27.32], [-13.5, 1.85, 27.36], [-8.22, 3.65, 43.17], [-10.0, 1.84, 43.37], [-10.0, 1.84, 40.73], [-8.22, 0.04, 40.64], [-11.77, 0.04, 38.04], [-9.99, 1.85, 38.04], [-9.99, 1.85, 35.42], [-11.77, 3.65, 35.42], [-11.77, 0.04, 32.79], [-9.99, 1.85, 32.79], [-9.98, 1.85, 30.14], [-11.78, 0.05, 30.23], [-11.78, 7.22, 27.81], [-10.08, 1.89, 27.46], [-4.67, 3.65, 43.17], [-6.44, 1.84, 43.37], [-6.44, 1.84, 40.73], [-4.66, 0.04, 40.64], [-8.22, 0.04, 38.04], [-6.44, 1.85, 38.04], [-6.44, 1.85, 35.42], [-8.22, 3.65, 35.42], [-8.22, 0.04, 32.79], [-6.44, 1.85, 32.79], [-6.45, 1.82, 30.15], [-8.22, 0.04, 30.08], [-8.32, 7.21, 27.28], [-6.46, 1.84, 27.44], [-1.11, 3.65, 43.17], [-2.89, 1.84, 43.37], [-2.89, 1.84, 40.73], [-1.11, 0.04, 40.64], [-4.66, 0.04, 38.04], [-2.89, 1.85, 38.04], [-2.89, 1.85, 35.42], [-4.66, 3.65, 35.42], [-4.66, 0.04, 32.79], [-2.89, 1.85, 32.79], [-2.9, 1.85, 30.12], [-4.67, 0.04, 30.11], [-4.55, 7.23, 27.45], [-2.82, 1.88, 27.43], [-15.33, 3.65, 43.17], [-17.1, 1.84, 43.37], [-17.1, 1.84, 40.73], [-15.33, 0.04, 40.64], [-1.11, 0.04, 38.04], [-17.1, 1.85, 38.04], [-17.1, 1.85, 35.42], [-1.11, 3.65, 35.42], [-1.11, 0.04, 32.79], [-17.1, 1.85, 32.79], [-17.08, 1.84, 30.19], [-1.1, 0.05, 30.22], [-1.15, 7.22, 27.77], [-17.12, 1.86, 27.51], [-11.77, 0.04, 43.17], [-13.55, 5.46, 43.37], [-13.55, 5.46, 40.73], [-11.77, 3.65, 40.64], [-15.32, 3.65, 38.04], [-13.55, 5.46, 38.04], [-13.55, 5.46, 35.42], [-15.32, 0.04, 35.42], [-15.32, 3.65, 32.79], [-13.55, 5.46, 32.79], [-13.58, 5.47, 30.14], [-15.32, 3.65, 30.12], [-15.31, 3.7, 27.56], [-13.51, 5.45, 27.47], [-8.22, 0.04, 43.17], [-10.0, 5.46, 43.37], [-10.0, 5.46, 40.73], [-8.22, 3.65, 40.64], [-11.77, 3.65, 38.04], [-9.99, 5.46, 38.04], [-9.99, 5.46, 35.42], [-11.77, 0.04, 35.42], [-11.77, 3.65, 32.79], [-9.99, 5.46, 32.79], [-9.97, 5.47, 30.16], [-11.79, 3.64, 30.25], [-11.8, 3.71, 27.82], [-10.06, 5.43, 27.58], [-4.67, 0.04, 43.17], [-6.44, 5.46, 43.37], [-6.44, 5.46, 40.73], [-4.66, 3.65, 40.64], [-8.22, 3.65, 38.04], [-6.44, 5.46, 38.04], [-6.44, 5.46, 35.42], [-8.22, 0.04, 35.42], [-8.22, 3.65, 32.79], [-6.44, 5.46, 32.79], [-6.45, 5.49, 30.05], [-8.2, 3.65, 30.13], [-8.25, 3.7, 27.59], [-6.43, 5.44, 27.27], [-1.11, 0.04, 43.17], [-2.89, 5.46, 43.37], [-2.89, 5.46, 40.73], [-1.11, 3.65, 40.64], [-4.66, 3.65, 38.04], [-2.89, 5.46, 38.04], [-2.89, 5.46, 35.42], [-4.66, 0.04, 35.42], [-4.66, 3.65, 32.79], [-2.89, 5.46, 32.79], [-2.9, 5.46, 30.19], [-4.69, 3.64, 30.16], [-4.62, 3.7, 27.65], [-2.84, 5.42, 27.65], [-15.33, 0.04, 43.17], [-17.1, 5.46, 43.37], [-17.1, 5.46, 40.73], [-15.33, 3.65, 40.64], [-1.11, 3.65, 38.04], [-17.1, 5.46, 38.04], [-17.1, 5.46, 35.42], [-1.11, 0.04, 35.42], [-1.11, 3.65, 32.79], [-17.1, 5.46, 32.79], [-17.08, 5.47, 30.12], [-1.09, 3.64, 30.24], [-1.13, 3.69, 27.77], [-17.15, 5.44, 27.39]], "relaxed_positions_A": [[-11.84, 5.3, 7.37], [-8.02, 0.26, 7.03], [-7.3, 3.82, 8.03], [-10.49, 3.75, 8.09], [-9.52, 7.08, 8.46], [-11.88, 2.02, 8.8], [-8.89, 4.14, 9.71], [-6.63, 6.43, 9.96], [-7.41, 2.46, 10.58], [-10.38, 2.42, 10.65], [-11.07, 5.77, 11.3], [-8.89, 0.78, 11.48], [-11.85, 2.92, 12.44], [-8.14, 5.16, 12.63], [-7.4, 1.26, 13.28], [-10.36, 1.23, 13.34], [-9.62, 4.56, 13.98], [-11.85, 6.79, 14.18], [-8.88, 1.71, 15.14], [-6.66, 3.95, 15.34], [-7.4, 0.04, 15.98], [-10.36, 0.02, 16.04], [-11.1, 3.34, 16.69], [-8.88, 5.58, 16.88], [-11.85, 0.49, 17.85], [-8.14, 2.73, 18.04], [-7.4, 6.06, 18.69], [-10.36, 6.03, 18.74], [-9.62, 2.13, 19.39], [-11.85, 4.37, 19.59], [-8.88, 6.51, 20.52], [-6.66, 1.51, 20.75], [-7.42, 4.86, 21.34], [-10.39, 4.84, 21.43], [-11.09, 0.87, 22.08], [-8.91, 3.17, 22.29], [-11.82, 5.25, 23.25], [-8.18, 0.29, 23.38], [-7.37, 3.61, 23.95], [-10.45, 3.53, 24.03], [-9.38, 6.9, 24.98], [-11.77, 2.0, 24.75], [-5.91, 5.3, 7.37], [-2.09, 0.26, 7.03], [-1.38, 3.82, 8.03], [-4.57, 3.75, 8.09], [-3.6, 7.08, 8.46], [-5.96, 2.02, 8.8], [-2.97, 4.14, 9.71], [-0.71, 6.43, 9.96], [-1.49, 2.46, 10.58], [-4.45, 2.42, 10.65], [-5.14, 5.77, 11.3], [-2.97, 0.78, 11.48], [-5.92, 2.92, 12.44], [-2.22, 5.16, 12.63], [-1.48, 1.26, 13.28], [-4.44, 1.23, 13.34], [-3.7, 4.56, 13.98], [-5.92, 6.79, 14.18], [-2.96, 1.71, 15.14], [-0.74, 3.95, 15.34], [-1.48, 0.04, 15.98], [-4.44, 0.02, 16.04], [-5.18, 3.34, 16.69], [-2.96, 5.58, 16.88], [-5.92, 0.49, 17.85], [-2.22, 2.73, 18.04], [-1.48, 6.06, 18.69], [-4.44, 6.03, 18.74], [-3.7, 2.13, 19.39], [-5.92, 4.37, 19.59], [-2.96, 6.5, 20.55], [-0.79, 1.5, 20.8], [-1.47, 4.87, 21.4], [-4.45, 4.83, 21.44], [-5.12, 0.86, 22.01], [-2.99, 3.18, 22.37], [-5.96, 5.28, 23.21], [-2.44, 0.15, 23.86], [-1.38, 3.56, 24.0], [-4.59, 3.51, 24.02], [-4.15, 6.88, 25.0], [-6.03, 1.99, 24.6], [-17.76, 5.3, 7.37], [-13.94, 0.26, 7.03], [-13.22, 3.82, 8.03], [-16.41, 3.75, 8.09], [-15.44, 7.08, 8.46], [-0.04, 2.02, 8.8], [-14.81, 4.14, 9.71], [-12.56, 6.43, 9.96], [-13.33, 2.46, 10.58], [-16.3, 2.42, 10.65], [-16.99, 5.77, 11.3], [-14.82, 0.78, 11.48], [0.0, 2.92, 12.44], [-14.07, 5.16, 12.63], [-13.33, 1.26, 13.28], [-16.29, 1.23, 13.34], [-15.55, 4.56, 13.98], [0.0, 6.79, 14.18], [-14.81, 1.71, 15.14], [-12.59, 3.95, 15.34], [-13.33, 0.04, 15.98], [-16.29, 0.02, 16.04], [-17.03, 3.34, 16.69], [-14.81, 5.58, 16.88], [0.0, 0.49, 17.85], [-14.07, 2.73, 18.04], [-13.33, 6.06, 18.69], [-16.29, 6.03, 18.74], [-15.55, 2.13, 19.39], [0.0, 4.37, 19.59], [-14.8, 6.49, 20.56], [-12.62, 1.49, 20.79], [-13.32, 4.86, 21.4], [-16.28, 4.81, 21.46], [-17.05, 0.83, 22.1], [-14.79, 3.14, 22.38], [-17.75, 5.23, 23.26], [-14.09, 0.22, 23.64], [-13.17, 3.53, 23.99], [-16.38, 3.48, 24.06], [-15.65, 6.91, 24.94], [-0.04, 1.97, 24.71], [-11.77, 3.68, 43.3], [-13.54, 1.87, 43.5], [-13.54, 1.87, 40.86], [-11.76, 0.06, 40.77], [-15.32, 0.07, 38.17], [-13.54, 1.87, 38.17], [-13.54, 1.87, 35.54], [-15.32, 3.68, 35.54], [-15.32, 0.07, 32.91], [-13.54, 1.87, 32.91], [-13.56, 1.87, 30.26], [-15.31, 0.07, 30.22], [-15.28, 7.26, 27.41], [-13.49, 1.89, 27.49], [-8.21, 3.68, 43.3], [-9.99, 1.87, 43.5], [-9.99, 1.87, 40.86], [-8.21, 0.06, 40.77], [-11.76, 0.07, 38.17], [-9.99, 1.87, 38.17], [-9.99, 1.87, 35.54], [-11.76, 3.68, 35.54], [-11.76, 0.07, 32.91], [-9.99, 1.87, 32.91], [-9.96, 1.88, 30.24], [-11.77, 0.08, 30.35], [-11.76, 7.25, 27.9], [-10.07, 1.93, 27.58], [-4.66, 3.68, 43.3], [-6.43, 1.87, 43.5], [-6.43, 1.87, 40.86], [-4.66, 0.06, 40.77], [-8.21, 0.07, 38.17], [-6.43, 1.87, 38.17], [-6.43, 1.87, 35.54], [-8.21, 3.68, 35.54], [-8.21, 0.07, 32.91], [-6.43, 1.87, 32.91], [-6.44, 1.85, 30.25], [-8.21, 0.08, 30.23], [-8.31, 7.24, 27.35], [-6.44, 1.87, 27.54], [-1.11, 3.68, 43.3], [-2.88, 1.87, 43.5], [-2.88, 1.87, 40.86], [-1.1, 0.06, 40.77], [-4.66, 0.07, 38.17], [-2.88, 1.87, 38.17], [-2.88, 1.87, 35.54], [-4.66, 3.68, 35.54], [-4.66, 0.07, 32.91], [-2.88, 1.87, 32.91], [-2.89, 1.88, 30.22], [-4.66, 0.07, 30.23], [-4.54, 7.25, 27.53], [-2.81, 1.9, 27.56], [-15.32, 3.68, 43.3], [-17.1, 1.87, 43.5], [-17.1, 1.87, 40.86], [-15.32, 0.06, 40.77], [-1.1, 0.07, 38.17], [-17.09, 1.87, 38.17], [-17.09, 1.87, 35.54], [-1.1, 3.68, 35.54], [-1.1, 0.07, 32.91], [-17.09, 1.87, 32.91], [-17.07, 1.87, 30.29], [-1.09, 0.08, 30.34], [-1.13, 7.25, 27.86], [-17.11, 1.89, 27.62], [-11.77, 0.06, 43.3], [-13.54, 5.48, 43.5], [-13.54, 5.49, 40.86], [-11.76, 3.68, 40.77], [-15.32, 3.68, 38.17], [-13.54, 5.49, 38.17], [-13.54, 5.49, 35.54], [-15.32, 0.07, 35.54], [-15.32, 3.68, 32.91], [-13.54, 5.49, 32.91], [-13.56, 5.5, 30.24], [-15.31, 3.68, 30.24], [-15.3, 3.72, 27.64], [-13.5, 5.48, 27.59], [-8.21, 0.06, 43.3], [-9.99, 5.48, 43.5], [-9.99, 5.49, 40.86], [-8.21, 3.68, 40.77], [-11.76, 3.68, 38.17], [-9.99, 5.49, 38.17], [-9.99, 5.49, 35.54], [-11.76, 0.07, 35.54], [-11.76, 3.68, 32.91], [-9.99, 5.49, 32.91], [-9.96, 5.5, 30.28], [-11.78, 3.67, 30.37], [-11.78, 3.73, 27.93], [-10.05, 5.46, 27.72], [-4.66, 0.06, 43.3], [-6.43, 5.48, 43.5], [-6.43, 5.49, 40.86], [-4.66, 3.68, 40.77], [-8.21, 3.68, 38.17], [-6.43, 5.49, 38.17], [-6.43, 5.49, 35.54], [-8.21, 0.07, 35.54], [-8.21, 3.68, 32.91], [-6.43, 5.49, 32.91], [-6.44, 5.52, 30.14], [-8.19, 3.68, 30.26], [-8.23, 3.72, 27.68], [-6.42, 5.48, 27.44], [-1.11, 0.06, 43.3], [-2.88, 5.48, 43.5], [-2.88, 5.49, 40.86], [-1.1, 3.68, 40.77], [-4.66, 3.68, 38.17], [-2.88, 5.49, 38.17], [-2.88, 5.49, 35.54], [-4.66, 0.07, 35.54], [-4.66, 3.68, 32.91], [-2.88, 5.49, 32.91], [-2.89, 5.48, 30.29], [-4.68, 3.67, 30.28], [-4.61, 3.72, 27.74], [-2.83, 5.45, 27.76], [-15.32, 0.06, 43.3], [-17.1, 5.48, 43.5], [-17.1, 5.49, 40.86], [-15.32, 3.68, 40.77], [-1.1, 3.68, 38.17], [-17.09, 5.49, 38.17], [-17.09, 5.49, 35.54], [-1.1, 0.07, 35.54], [-1.1, 3.68, 32.91], [-17.09, 5.49, 32.91], [-17.08, 5.5, 30.22], [-1.08, 3.67, 30.36], [-1.12, 3.71, 27.88], [-17.13, 5.47, 27.56]], "largest_force_eV_per_A": 0.066}, "run_times": ["structure search with the learned potential PET-MAD and D3 (266 atoms): 422 s on 16 vCPUs (AMD EPYC).", "r²SCAN+rVV10 potentials and edges of a bulk crystal in our DFT code, 2 runs (2 to 12 atoms): 3 to 8 s each on 16 vCPUs (AMD EPYC).", "HSE06 band edges of a bulk crystal in our DFT code, 2 runs (2 to 12 atoms): 4 to 12 s each on 16 vCPUs (AMD EPYC).", "r²SCAN+rVV10 relaxation of a slab in our DFT code, 3 runs (126 to 266 atoms): 61 to 1,425 s each on 16 vCPUs (AMD EPYC).", "r²SCAN+rVV10 single point of a slab in our DFT code, 3 runs (126 to 266 atoms): 59 to 1,236 s each on 16 vCPUs (AMD EPYC, Intel Xeon)."]}